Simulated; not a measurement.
{"formula": "Ca2Pd9Ga3", "space_group": "C2/c", "property": "orbital make-up of the electronic states", "method": {"name": "r²SCAN, with Löwdin's projections of the states", "program": "our DFT code", "known_error": "In our tests on 61 crystals, our DFT code and VASP agreed within 0.05 eV on a centre and 1 point on a share nine times in ten, but another choice of orbitals often changes a share by 10 to 60% of itself, and typically moves a centre by 0.1 eV, or by 0.3 for an early metal's d and 0.7 for a metal's p."}, "notes": ["Our DFT code projects the states on free atoms' orbitals, made orthogonal by Löwdin's method, and our own script averages over energy, so counts and shares are approximate.", "A shell's centre is the mean energy of the middle 80% of its filled states, over all its element's atoms, and its marks are the means around their 10% and 90% points. Its count includes its share of the bonds, so a formally empty shell has one too.", "Energies are from the Fermi level, and states are counted down to −12 eV, or −17 for Ga 4s and Ga 4p. A shell may have gaps between its marks, so its centre is a mean and needn't be a level. Weight in a distant band can pull a mark far out, and the centre too.", "Densities of states are of both spins, and are converged to about 5%, except beside narrow peaks and in dips. Those at the Fermi level are averaged over about 0.1 eV, so beside a steep edge they take in its tail.", "The rest of the states lies in shells that aren't named, such as most elements' outer s, or in no orbital, as between the atoms. Most metals' empty p shells aren't projected on, so their neighbours' counts and shares take in part of that weight.", "The empty d shell of Ca is projected on for the shares, and not for the counts.", "The d shell of Ca is wide enough to take in part of the neighbours' states, so its weight at the Fermi level can be too high."], "structure": {"cell": {"a": 13.306, "b": 7.673, "c": 10.093, "beta": 115.65}, "sites": [["Ca", "8f", 0.1698, 0.0865, 0.2486], ["Pd", "4e", 0, 0.3727, 0.25], ["Pd", "8f", 0.0575, 0.0798, 0.9207], ["Pd", "8f", 0.0984, 0.4142, 0.0433], ["Pd", "8f", 0.1047, 0.317, 0.7466], ["Pd", "8f", 0.2267, 0.4147, 0.4261], ["Ga", "4c", 0.25, 0.25, 0], ["Ga", "8f", 0.0859, 0.238, 0.4982]], "relaxed_in": "r²SCAN", "starting_structure": "a guess, made by putting other elements into another crystal's structure, and relaxing or resizing it with learned potentials"}, "values": {"filled_shells": {"Pd 4d": {"electrons_per_atom": 9.4, "centre_eV": -2.94, "lower_mark_eV": -4.6, "upper_mark_eV": -1.4}, "Ga 4s": {"electrons_per_atom": 1.2, "centre_eV": -6.99, "lower_mark_eV": -8.4, "upper_mark_eV": -1.6}, "Ga 4p": {"electrons_per_atom": 2.2, "centre_eV": -3.5, "lower_mark_eV": -5.2, "upper_mark_eV": -0.7}}, "states_at_the_fermi_level_per_eV_per_atom": 0.39, "mean_states_per_eV_per_atom_in_ranges_from_the_fermi_level": {"−1.5 to 0 eV": 0.61, "−0.3 to 0 eV": 0.35, "0 to 0.3 eV": 0.38, "0 to 1.5 eV": 0.36}, "shares_at_the_fermi_level_percent": {"Pd 4d": 41, "Ga 4p": 25, "Ca 3d": 8, "Ga 4s": 4, "the rest": 22}, "states_at_the_fermi_level_per_eV_per_atom_of_its_element": {"Ca 3d": 0.21, "Pd 4d": 0.25, "Ga 4s": 0.075, "Ga 4p": 0.46}}, "ground_state": {"method": "r²SCAN", "program": "our DFT code", "energy_above_hull_meV_per_atom": 0, "magnetic_order": "none"}, "notes_on_the_results": {"notes": ["Within 1.5 eV of the Fermi level the density of states, per eV and atom and averaged over about 0.1 eV, is highest (1.50) at −1.40 eV. Within 1.5 eV of the Fermi level it is lowest (0.27) at the upper end of that range."]}, "run_times": {"this_property": ["Our DFT code, r²SCAN single point with density of states, 2 runs (28 atoms, 144 k-points, 968-point k-mesh for the density of states): 8.2 to 12 min each on 16 vCPUs (Intel Xeon).", "Of these, the runs added for the analysis of the shells (methods run: r²SCAN) used 3.1 vCPU-hours.", "Of these, the runs added for the analysis of the Fermi level (methods run: r²SCAN) used 2.2 vCPU-hours.", "A calculation may also rest on runs that weren't added for it."]}}